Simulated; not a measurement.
{"formula": "Ca3Pt7Si2", "space_group": "R-3m", "property": "plasma frequency and Fermi velocity", "method": {"name": "r²SCAN", "program": "The DFT code and BoltzTraP2 26.3.1", "known_error": "In our tests on 28 metals, its plasma frequencies missed the measured ones by 13% in the median and were mostly too high, most of all in the magnets Fe and FeSn, at 1.7 and 2.6 times the measured."}, "notes": ["BoltzTraP2 interpolated the bands from 826 irreducible k-points. The sums over the Fermi surface are at 300 K, without spin–orbit coupling. The plasma frequency is Drude's, unscreened. All electrons are taken to have one mean free path λ, which isn't calculated. Correlations that make electrons heavier are left out."], "values": {"plasma_frequency_eV": 4.63, "rms_fermi_velocity_1e5_m_per_s": 6.88, "resistivity_times_mean_free_path_1e-16_ohm_m2": 16.7, "lowest_plasma_frequency_eV": 3.51, "highest_plasma_frequency_eV": 6.29, "resistivity_times_mean_free_path_along_best_axis_1e-16_ohm_m2": 9.63, "resistivity_times_mean_free_path_along_worst_axis_1e-16_ohm_m2": 26.2}, "structure": {"cell": {"a": 5.545, "c": 24.317}, "sites": [["Ca", "3a", 0, 0, 0], ["Ca", "6c", 0, 0, 0.1419], ["Pt", "3b", 0, 0, 0.5], ["Pt", "18h", 0.1672, 0.8328, 0.2594], ["Si", "6c", 0, 0, 0.3325]], "relaxed_in": "r²SCAN", "starting_structure": "a guess, made by putting other elements into another crystal's structure, and relaxing or resizing it with learned potentials"}, "ground_state": {"method": "r²SCAN", "program": "dft", "energy_above_hull_meV_per_atom": 16, "magnetic_order": "none"}, "notes_on_the_results": {"notes": ["The plasma frequency is 3.51 eV in the ab plane and 6.29 along c, with a root mean square of 4.63. On their own k-mesh, these sums have 0.31 states per eV and atom at the Fermi level.", "The resistivity times λ is 26.2 × 10⁻¹⁶ Ω m² in the ab plane and 9.63 along c, with a harmonic mean of 16.7."]}, "run_times": {"this_property": ["r²SCAN single point with band energies (12 atoms, 196 k-points, bands at 48 k-points): 22 s on 4 vCPUs (AMD EPYC).", "r²SCAN single point with band energies, 6 runs (12 atoms, 196 k-points): from 14 s (bands at 132 k-points) to 28 s (bands at 826 k-points) on 16 vCPUs (AMD EPYC), summing to 2.2 min.", "BoltzTraP2, band interpolation and Boltzmann transport, 4 runs (12 atoms): from 7 s (7 bands, 290 irreducible k-points) to 8 s (8 bands, 826 irreducible k-points) on 4 vCPUs (Intel Xeon), summing to 31 s.", "Together these used 39 vCPU-minutes."]}}